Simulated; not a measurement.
{"formula": "La3PtSi3", "space_group": "C2/m", "property": "Bader charges", "method": {"name": "r²SCAN, with Bader's analysis of the density", "program": "our DFT code", "known_error": "In our tests on over 100 crystals, our DFT code's and VASP's mean charges of an element differed by 0.01 e in the median, and by about 0.3 e at most, in perchlorates, where our DFT code's match a calculation with all the electrons."}, "notes": ["Sites are numbered by element in the order of the structure's list, and are given only where an element's atoms differ by 0.05 e or more.", "A Bader charge is not an oxidation state: in a salt it's usually smaller, and in an alloy it also counts how the atoms share the space.", "Our own script averages the atoms' charges, and gives any maximum of the density on a bond between two like atoms of a non-metal or metalloid to those atoms.", "Electrons between the atoms, as in an electride, count as an atom's unless the density has a maximum there.", "The values leave out spin–orbit coupling.", "The remaining notes are on the crystal's structure and ground state.", "r²SCAN can give a metal moments that are too large, or that the real one lacks, and can choose the wrong order."], "caution": "The crystal's structure or ground state is in some doubt; see the notes after the results.", "values": {"mean_charges_e": {"La": 1.38, "Pt": -1.58, "Si": -0.85}, "charges_of_unlike_sites_e": {"La1": 1.6, "La2": 1.19, "La3": 1.35, "Si1": -0.37, "Si2": -1.18, "Si3": -1.01}, "mean_basin_volumes_Å3": {"La": 23.9, "Pt": 27.1, "Si": 23.9}}, "structure": {"cell": {"a": 11.29, "b": 4.388, "c": 15.054, "beta": 113.86}, "sites": [["La", "4i", 0.0909, 0, 0.3974], ["La", "4i", 0.1012, 0, 0.924], ["La", "4i", 0.2722, 0, 0.2187], ["Pt", "4i", 0.207, 0, 0.6308], ["Si", "4i", 0.3907, 0, 0.4408], ["Si", "4i", 0.3977, 0, 0.9272], ["Si", "4i", 0.4297, 0, 0.7739]], "relaxed_in": "r²SCAN", "starting_structure": "a guess, made by putting other elements into a known structure and scaling its cell"}, "ground_state": {"method": "r²SCAN", "program": "our DFT code", "energy_above_hull_meV_per_atom": 21, "magnetic_order": "antiferromagnetic", "kind_of_order_is_decided_in_this_method": false}, "notes_on_the_results": {"notes": ["The remaining notes are on the crystal's structure and ground state.", "The crystal's relaxation moved far from the starting structure.", "The magnetic order is undecided, since the lowest states are too close to rank with confidence."]}, "run_times": {"this_property": ["Our DFT code, r²SCAN single point with Bader charges (28 atoms, 144 k-points, spin-polarised): 90 s on 16 vCPUs (AMD EPYC)."]}}